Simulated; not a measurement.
{"reaction": "VOCl3 + SiH2Cl2 → VO(SiHCl2)Cl2 + HCl", "what": "Silylation in the gas: the SiHCl2 of SiH2Cl2 takes the place of Cl on V, and that leaves with its H.", "about": "One reaction of two uncharged molecules in the gas. The first is a precursor for atomic layer or chemical vapour deposition, a fragment of one or the product of its earlier exchanges, and the other a co-reactant, etchant, by-product or radical that it may meet. Such reactions run where doses overlap, and are only analogues of those on a surface. The reaction was listed by rule, so the same pair may react faster in another way, and its molecules may never have been made. Each is taken as a monomer, though some, such as BH3 and many of Al's, dimerise. Formulas show which atoms are joined, and no multiple bonds.", "method": {"program": "PySCF 2.15.1, in Gaussian basis sets with density fitting. Elements beyond Kr have scalar-relativistic core potentials, and lighter ones no relativity.", "search": "The learned potential OrbMol-v2 searched each molecule's shapes, conformers and spins. It sought the path from random guesses with the bonds half made, and by drawing the free molecules together, and followed each saddle down on both sides. Isomers of one complex are taken to interconvert freely.", "structures": "The lowest few forms of each molecule and the lowest path's saddles were relaxed in ωB97X-D3(BJ), in def2-TZVP with def2-SVP on C and H. So were that path's intermediates, and the reactants' complex and the deepest one where the potential binds them by over 34 kJ/mol, in one whole spin. That functional also gave the harmonic vibrations (by finite differences), the dipoles, the Mayer bond orders and the Hirshfeld charges, whose free atoms are spherical, spin-restricted Hartree–Fock ones.", "energies": "Single points on those structures in def2-TZVPD, with no counterpoise correction. ωB97M-V is the main method, and each molecule has the spin that is lowest in it. Open shells are unrestricted, and so is a singlet saddle, pair's complex or molecule with a partly filled d shell, where ωB97X-D3(BJ) finds that lower. Those states were tested for stability only in that functional, from which the others start. The d⁰ molecules of Cr, Ru and Os were tested too, unless a doubt says otherwise, but are taken as open shells only where all four functionals prefer that by 8 kJ/mol or more, since exact exchange favours it. Other singlet molecules are restricted and untested. r²SCAN has no exact exchange, and usually puts barriers too low. Spin–orbit coupling is left out, but for the levels of free O, OH and halogen atoms, which are from separate first-order PBE0 runs in our DFT code.", "CCSD(T)": "On restricted Hartree–Fock orbitals with a frozen core, in def2-TZVPP, plus MP2's change on going to def2-QZVPP. It isn't extrapolated to a complete basis. Transition metals' outer s and p shells, and the d shells of Ga to Br and In to I, are correlated in these valence bases with no counterpoise correction, which overbinds their saddles and complexes (by up to 26 kJ/mol, or 39%, in a few tests in MP2).", "thermal_terms": "Ideal gases at 1 bar, of rigid rotors with unscaled harmonic vibrations, each in one conformer. The entropy of modes under about 100 cm⁻¹ is damped by Grimme's formula. All the methods share these terms.", "rates": "Transition-state theory from the free reactants over each saddle, with Eckart's tunnelling. That is in series with their meeting, as hard spheres 5 Å across, and with the products' parting, by detailed balance with such a meeting (or for a single product, with its falling apart at kT/h). They're forward rates, in the limit of high pressure, with any complex in a steady state. An error of 10 kJ/mol changes one eightfold at 300 °C. The shared entropies' error can be tenfold too, and isn't in the spread."}, "known_errors": ["Against measurements on small molecules, ωB97M-V missed three of our five marks. Its reaction enthalpies are off by 7 kJ/mol on average (8%) in 27 cases with no transition metal, which passed, and by 20 (24%) in 14 with one, which missed. Its 16 rates of abstraction are off threefold on average, which passed. Its 12 other rates are off twentyfold, and their changes between like cases by 106%, which missed. The worst are its only two of transition metals: Ti(NMe2)4 with NH3 is ten million times too slow, for no known reason, and Fe(CO)4 with H2, which changes spin, 20,000 times too fast. Its 20 activation energies are off by 7 kJ/mol (42%), which missed. In that order CCSD(T), which lacks that Ti case, is off by 6%, 16%, elevenfold, eightfold and 21%. Four more cases have no calculated rate. Nearly all the rates are of silanes and germanes, and none is of Mo, W, Ru, Rh or Ir, nor of an exchange between centres, a silylation, an addition to an oxo or a transfer of O.", "In 47 random cases with a rate, most of them small, a separate search from other random starts gave one over ten times higher in 1 (2%), by 300,000 times, and over ten times lower in 2.", "DFT refines only the potential's lowest saddle for a stage, unless that fails. "], "molecules": {"VOCl3": {"spin": "singlet", "reacting_bonds": ["V–Cl 2.12 Å, order 1.12"], "charges_e": ["V +0.45"], "dipole_D": 0.34, "symmetry_number": 3}, "SiH2Cl2": {"spin": "singlet", "reacting_bonds": ["H–Si 1.47 Å, order 0.94"], "dipole_D": 1.23, "symmetry_number": 2}, "VO(SiHCl2)Cl2": {"spin": "singlet", "reacting_bonds": ["V–Si 2.43 Å, order 0.87"], "charges_e": ["V +0.37"], "dipole_D": 0.7, "symmetry_number": 1}, "HCl": {"spin": "singlet", "reacting_bonds": ["H–Cl 1.28 Å, order 0.99"], "dipole_D": 1.26, "symmetry_number": 1}}, "reaction_enthalpy_at_298_K_kJ_mol": {"ωB97M-V": 88.3, "PW6B95-D3(BJ)": 99.3, "PBE0-D3(BJ)": 99.0, "r²SCAN-D4": 124.7, "CCSD(T)": 97.0, "range": "36.4 kJ/mol, 36% of their mean size", "signs": "agree"}, "of_which_zero_point_kJ_mol": -6.8, "reaction_entropy_at_298_K_J_mol_K": -2.4, "ωB97M-V_reaction_free_energy_at_1_bar_kJ_mol": {"100 °C": 90.1, "200 °C": 91.6, "300 °C": 93.2, "400 °C": 94.8}, "paths": [{"whole_spin": "singlet", "tries": 192, "path": "The lowest found. A lower one may exist.", "stages": [{"saddle_between": "the reactants' complex and the products' complex, by descents in DFT", "imaginary_mode_cm-1": "427i", "enthalpy_over_the_free_reactants_at_298_K_kJ_mol": {"ωB97M-V": 155.6, "PW6B95-D3(BJ)": 150.8, "PBE0-D3(BJ)": 140.6, "r²SCAN-D4": 154.1, "CCSD(T)": 155.7, "range": "15.1 kJ/mol, 10% of their mean size", "signs": "agree"}, "of_which_zero_point_kJ_mol": -5.3, "entropy_at_298_K_J_mol_K": -159.8, "parting": ["V–Cl 2.43 Å, order 0.62", "H–Si 1.98 Å, order 0.13"], "forming": ["V–Si 2.61 Å, order 0.70", "H–Cl 1.41 Å, order 0.60"], "other_bonds_between_the_two": ["V–H 1.94 Å, order 0.18", "Cl–Si 2.77 Å, order 0.19"], "charge_on_the_first_reactants_atoms_e": -0.07, "structure_Å": "V 0.00 0.00 0.00; Cl -0.14 0.93 1.97; Cl 2.06 -0.70 -0.11; Cl -1.32 1.86 -0.84; O -0.91 -1.23 -0.18; Cl 2.16 1.04 -3.06; Si 0.72 -0.28 -2.49; H -0.42 1.05 -1.57; H 1.15 -1.68 -2.62; Cl -0.85 -0.06 -3.80"}]}], "rates": {"°C": [100, 200, 300, 400], "log10_rate_constant_cm3_per_molecule_and_s": {"ωB97M-V": [-36.6, -31.9, -28.8, -26.6], "PW6B95-D3(BJ)": [-35.9, -31.4, -28.4, -26.2], "PBE0-D3(BJ)": [-34.5, -30.2, -27.4, -25.4], "r²SCAN-D4": [-36.4, -31.7, -28.7, -26.5], "CCSD(T)": [-36.6, -31.9, -28.8, -26.6], "range": [2.1, 1.7, 1.4, 1.2]}, "ωB97M-V_log10_chance_per_collision": [-27.0, -22.4, -19.3, -17.2], "ωB97M-V_limited_at_300_°C_by": "a saddle", "ωB97M-V_tunnelling_factor_at_the_highest_saddle": [1.1, 1.1, 1.1, 1.0]}, "doubts": ["Some of these results are doubtful; see the notes after them."], "notes_on_the_results": {"doubts": ["In ωB97X-D3(BJ) VO(SiHCl2)Cl2 has a singlet form at least 101 kJ/mol lower, in which a new Si–O bond has formed, so it may not last."]}, "run_times": ["search over shapes, conformers and spins, with the learned potential OrbMol-v2, 4 runs (2 to 8 atoms): 10 to 21 s each on 4 vCPUs (AMD EPYC, Intel Xeon).", "ωB97X-D3(BJ) relaxations and vibrations, and single points in four functionals, in PySCF, 2 runs (5 to 8 atoms): 162 to 1,150 s each on 8 vCPUs (AMD EPYC).", "ωB97X-D3(BJ) relaxations and vibrations, and single points in four functionals, in PySCF, 2 runs (2 to 5 atoms): 8 to 66 s each on 4 vCPUs (AMD EPYC).", "search for a reaction's path, with the learned potential OrbMol-v2, 2 runs (10 atoms): 146 to 294 s each on 16 vCPUs (AMD EPYC, Intel Xeon).", "ωB97X-D3(BJ) saddle search and vibrations, and single points in four functionals, in PySCF (10 atoms): 2,367 s on 16 vCPUs (AMD EPYC).", "CCSD(T) in a triple-zeta basis, and MP2 in that and a quadruple-zeta one, in PySCF, 2 runs (8 to 10 atoms): 1,685 to 3,977 s each on 16 vCPUs (AMD EPYC).", "CCSD(T) in a triple-zeta basis, and MP2 in that and a quadruple-zeta one, in PySCF (5 atoms): 396 s on 8 vCPUs (AMD EPYC).", "CCSD(T) in a triple-zeta basis, and MP2 in that and a quadruple-zeta one, in PySCF, 2 runs (2 to 5 atoms): 4 to 63 s each on 4 vCPUs (AMD EPYC)."]}